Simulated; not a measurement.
{"formula": "(H3O)2SnF6·2H2O", "space_group": "P2_1/c", "property": "orbital make-up of the electronic states", "method": {"name": "r²SCAN+rVV10, with Löwdin's projections of the states", "program": "our DFT code", "known_error": "In our tests on 61 crystals, our DFT code and VASP agreed within 0.05 eV on a centre and 1 point on a share nine times in ten, but another choice of orbitals often changes a share by 10 to 60% of itself, and typically moves a centre by 0.1 eV, or by 0.3 for an early metal's d and 0.7 for a metal's p."}, "notes": ["Our DFT code projects the states on free atoms' orbitals, made orthogonal by Löwdin's method, and our own script averages over energy, so counts and shares are approximate.", "A shell's centre is the mean energy of the middle 80% of its filled states, over all its element's atoms, and its marks are the means around their 10% and 90% points. Its count includes its share of the bonds, so a formally empty shell has one too.", "What a shell has below the lowest energy that is counted, as in the 2s bands of N, O and F, is left out, so its count can be short.", "Energies are from the valence-band top, and states are counted down to −12 eV, or −17 for Sn 5s. A shell may have gaps between its marks, so its centre is a mean and needn't be a level. Weight in a distant band can pull a mark far out, and the centre too.", "The shares of the highest filled and the lowest empty state are means over any states that are degenerate with them. Those within 0.3 eV can differ, since a flatter band nearby can outweigh that state.", "The rest of the states lies in shells that aren't named, such as most elements' outer s, or in no orbital, as between the atoms.", "These states are calculated without spin–orbit coupling, which would split Sn 5p.", "The remaining notes are on the crystal's structure and ground state.", "In a crystal of molecules, the gap in r²SCAN+rVV10 was typically 35 to 45% narrower than by G₀W₀ in our tests."], "values": {"filled_shells": {"Sn 5s": {"electrons_per_atom": 0.5, "centre_eV": -5.59, "lower_mark_eV": -6.7, "upper_mark_eV": -5.2}, "Sn 5p": {"electrons_per_atom": 0.7, "centre_eV": -3.25, "lower_mark_eV": -3.9, "upper_mark_eV": -2.0}, "O 2p": {"electrons_per_atom": 5.0, "centre_eV": -3.23, "lower_mark_eV": -6.6, "upper_mark_eV": -0.2}, "H 1s": {"electrons_per_atom": 0.4, "centre_eV": -6.2, "lower_mark_eV": -6.7, "upper_mark_eV": -3.8}, "F 2p": {"electrons_per_atom": 5.6, "centre_eV": -1.8, "lower_mark_eV": -3.9, "upper_mark_eV": -0.8}}, "shares_within_0.3_eV_of_the_valence_band_top_percent": {"O 2p": 93, "F 2p": 6, "the rest": 1}, "shares_within_0.3_eV_of_the_conduction_band_bottom_percent": {"Sn 5s": 41, "H 1s": 24, "F 2p": 16, "O 2p": 2, "Sn 5p": 1, "the rest": 17}, "shares_of_the_highest_filled_state_percent": {"O 2p": 96, "F 2p": 2, "the rest": 1}, "shares_of_the_lowest_empty_state_percent": {"Sn 5s": 39, "H 1s": 27, "F 2p": 14, "O 2p": 1, "the rest": 18}}, "structure": {"cell": {"a": 6.034, "b": 10.643, "c": 6.85, "beta": 107.54}, "sites": [["Sn", "2a", 0, 0, 0], ["O", "4e", 0.3133, 0.1166, 0.5632], ["O", "4e", 0.3729, 0.7344, 0.3039], ["H", "4e", 0.1995, 0.1183, 0.6408], ["H", "4e", 0.2305, 0.1304, 0.4157], ["H", "4e", 0.2284, 0.7201, 0.7891], ["H", "4e", 0.3717, 0.6628, 0.3943], ["H", "4e", 0.454, 0.1871, 0.6221], ["F", "4e", -0.0048, 0.6046, 0.7398], ["F", "4e", 0.103, 0.1467, 0.182], ["F", "4e", 0.3214, 0.5511, 0.5454]], "relaxed_in": "r²SCAN+rVV10", "starting_structure": "a guess, made by putting other elements into another crystal's structure, and relaxing or resizing it with learned potentials"}, "ground_state": {"method": "r²SCAN+rVV10", "program": "our DFT code", "energy_above_hull_meV_per_atom": 0, "magnetic_order": "none"}, "run_times": {"this_property": ["Our DFT code, r²SCAN+rVV10 single point with density of states (42 atoms, 60 k-points, 540-point k-mesh for the density of states): 39 s on 16 vCPUs (AMD EPYC)."]}}